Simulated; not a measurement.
{"interface": "coincidence interface of Cu(111) with Ru(0001)", "series": ["Clean interfaces of Cu(111) with liners and caps", "Clean interfaces of conductors with Ru(0001)"], "method": "Plane-wave PAW r²SCAN in our DFT code, at 0 K, with a smooth cutoff centred on 450 eV. The cell is a superlattice of 139 atoms and 72 Å², with no vacuum. The wire, Cu, has its own lattice, and its partner is strained to fit. The atoms and the period were relaxed with 3×3 k-points in the plane and 0.25 eV of Gaussian smearing. The works are from single points with 5×5 k-points and 0.2 eV, extrapolated to no smearing, each with a search for lower electronic states, magnetic ones included. The superlattice's k-points are staggered along z on purpose, for which our DFT code can warn of an asymmetric mesh. A parted cell has 13 Å of vacuum and a dipole correction, and was shaken and relaxed, with the atoms at the superlattice's second interface held. No reconstruction of a bare face was searched for. r²SCAN+rVV10, PBEsol and RPBE are single points on those structures, scaled to their own volumes of Cu.", "search": "The learned potentials PET-MAD-XS and PET-MAD proposed forms of a slab, in two independent searches. They made 50 relaxations and 96 short anneals, over translations of one crystal and over the number of Cu atoms at the interface. DFT's low forms then had 16 anneals of 20 ps on another learned potential. The orientation and the partner's termination were chosen, and not searched. The interface was kept sharp, so mixing and reaction weren't tried. r²SCAN relaxed 15 of the forms. The lowest (on the finer mesh, where several were close), or a more symmetric one within 0.03 eV of it, was closed into the superlattice, whose second interface is as cut. That was relaxed again when shaken, and with the potential's likeliest vacancies and extra Cu atoms. Nothing there was over 0.05 eV lower. The runs and times of that search and relaxation aren't given here.", "known_errors": "On the same structures of nine interfaces with small repeats and no magnetic metal, two of them with compound wires, VASP's r²SCAN (with rVV10 for one), on other k-points, gave works of separation within 0.05 J/m², and within 1.4%, of our DFT code's. In 12 interfaces with elemental wires that were drawn at random, and in five on SiO2, further anneals of twice the length, from another seed, found no form over 0.05 eV lower. No conductor's thickness was tested. A real liner is often amorphous, off its formula, oxidised or mixed with the wire, and a small cell has no widely spaced misfit dislocations.", "lab_check": "This sort missed its lab check, of works of adhesion. Differences between pairs were off by 1.35 J/m², or 143% of their measured size. Ours was the weakest of the one to three interfaces that we calculated for a pair. Those are at 0 K, and their bare faces can be far more reactive than real ones, while most measurements were made hot.", "works": {"about": "The work of adhesion parts the two materials, and leaves a perfect face of Cu. It's also the work of separation. The last work parts the wire itself, and leaves its 13 nearest atoms in the cell on the partner, in the nearest minimum.", "work_of_adhesion_J_m2": {"r²SCAN": 3.27, "r²SCAN+rVV10": 3.95, "PBEsol": 3.51, "RPBE": 2.55}, "work_of_parting_within_the_wire_J_m2": {"r²SCAN": 3.22, "r²SCAN+rVV10": 3.85, "PBEsol": 3.36, "RPBE": 2.3}, "weaker_cut_by_the_works_of_separation_and_of_parting": {"within the wire": ["r²SCAN", "r²SCAN+rVV10", "PBEsol", "RPBE"]}}, "r²SCAN": {"surface_cells_of_wire_and_partner": [13, 12], "angle_between_their_shortest_lattice_vectors_deg": 16.1, "wire_strain_percent": 0, "partner_principal_strains_percent": [-2.7, -2.7], "wire_thickness_A": 14.7, "partner_thickness_A": 8.7, "wire_atoms_in_a_full_layer": 13, "wire_atoms_added_at_the_interface": 0, "wires_outer_layers": [{"atoms": 13, "spacing_from_the_partners_first_layer_A": 2.29}], "pairs_across_the_interface": {"Cu-Ru": {"shortest_A": 2.47, "within_3.34_A": {"pairs_per_nm2": 58.4, "mean_A": 2.85}}}, "layers": {"the wire's first layer": {"Cu": {"atoms": 13, "bader_charge_e": 0.01, "range_of_heights_A": 0.15}}, "the partner's first layer": {"Ru": {"atoms": 12, "bader_charge_e": -0.04, "range_of_heights_A": 0.02}}, "the wire's middle": {"Cu": {"atoms": 13, "bader_charge_e": 0.0}}, "the partner's middle": {"Ru": {"atoms": 24, "bader_charge_e": 0.03}}}, "work_functions_of_the_bare_faces_eV": {"wire": 4.85, "partner, as strained": 5.11}}, "structure": {"about": "The superlattice's repeat, relaxed in r²SCAN, in Å. The interface is at z = 11.68, with the wire below it, and x is the wire's [-101].", "cell": [[8.849, 2.189, 0.0], [-6.32, 6.568, 0.0], [0.0, 0.0, 23.36]], "atoms": ["Cu 8.016 2.887 0.178", "Cu 1.681 0.735 0.178", "Cu 0.392 2.893 0.178", "Cu -0.878 5.099 0.192", "Cu -2.094 7.301 0.192", "Cu 0.421 7.252 0.192", "Cu -2.123 2.920 0.223", "Cu 2.962 2.899 0.223", "Cu 2.930 7.264 0.223", "Cu -3.396 5.140 0.235", "Cu 1.644 5.051 0.235", "Cu 5.522 2.892 0.235", "Cu 4.206 5.091 0.281", "Cu -0.850 6.551 2.262", "Cu -5.895 6.553 2.264", "Cu -0.854 2.161 2.264", "Cu 1.670 2.180 2.264", "Cu -3.376 6.575 2.271", "Cu 0.391 4.352 2.271", "Cu 6.754 2.157 2.271", "Cu -2.124 4.365 2.277", "Cu 4.215 2.178 2.277", "Cu 1.679 6.540 2.277", "Cu 2.934 4.358 2.298", "Cu 5.477 4.355 2.298", "Cu 4.208 6.559 2.298", "Cu -2.115 5.824 4.327", "Cu 0.411 5.818 4.327", "Cu 5.473 1.441 4.327", "Cu 2.938 1.454 4.335", "Cu 1.690 8.008 4.335", "Cu -0.859 3.622 4.335", "Cu 0.414 1.442 4.339", "Cu 1.665 3.634 4.342", "Cu 6.738 3.619 4.342", "Cu -4.634 5.830 4.342", "Cu 4.203 3.632 4.350", "Cu 2.944 5.823 4.350", "Cu -3.378 3.628 4.350", "Cu -0.852 5.083 6.380", "Cu -2.121 7.286 6.380", "Cu 0.422 7.283 6.380", "Cu 1.676 5.102 6.400", "Cu 5.462 2.895 6.400", "Cu -3.369 5.087 6.400", "Cu 2.922 2.916 6.406", "Cu 2.964 7.290 6.406", "Cu -2.117 2.877 6.406", "Cu 8.006 2.893 6.413", "Cu 1.681 0.723 6.413", "Cu 0.402 2.899 6.413", "Cu 4.206 5.091 6.415", "Cu -0.850 6.551 8.397", "Cu 4.155 2.181 8.443", "Cu 1.711 6.591 8.443", "Cu -2.097 4.312 8.443", "Cu 0.425 4.377 8.454", "Cu 6.714 2.174 8.454", "Cu -3.370 6.532 8.454", "Cu 2.935 4.389 8.485", "Cu 5.449 4.341 8.485", "Cu 4.234 6.543 8.485", "Cu -5.885 6.559 8.500", "Cu -0.854 2.149 8.500", "Cu 1.660 2.186 8.500", "Cu -2.035 5.711 10.441", "Cu 5.335 1.428 10.441", "Cu 0.469 5.945 10.441", "Cu 1.605 8.125 10.534", "Cu -0.714 3.637 10.534", "Cu 2.879 1.321 10.534", "Cu -4.621 5.756 10.559", "Cu 1.723 3.683 10.559", "Cu 6.667 3.645 10.559", "Cu -3.322 3.581 10.578", "Cu 4.134 3.608 10.578", "Cu 2.957 5.895 10.578", "Cu 0.414 1.442 10.595", "Ru 7.811 3.253 12.813", "Ru 0.812 2.888 12.813", "Ru 1.467 0.374 12.813", "Ru 2.108 7.244 12.826", "Ru 3.391 2.197 12.826", "Ru -1.729 3.642 12.826", "Ru 4.601 6.567 12.831", "Ru 5.286 4.011 12.831", "Ru 2.731 4.695 12.831", "Ru -0.381 8.011 12.836", "Ru 0.180 5.414 12.836", "Ru -2.350 6.227 12.836", "Ru 0.631 6.908 14.925", "Ru -1.901 7.654 14.925", "Ru -1.281 5.089 14.925", "Ru 2.525 8.736 14.944", "Ru 6.314 2.904 14.944", "Ru 1.258 4.359 14.944", "Ru 1.890 1.813 14.944", "Ru -3.803 5.820 14.944", "Ru -0.646 2.535 14.944", "Ru 5.673 5.454 14.966", "Ru 3.159 6.180 14.966", "Ru 3.787 3.639 14.966", "Ru -0.431 8.002 17.071", "Ru 0.197 5.462 17.071", "Ru -2.317 6.188 17.071", "Ru 7.786 3.261 17.093", "Ru 2.097 7.283 17.093", "Ru 3.362 2.169 17.093", "Ru 0.831 2.906 17.093", "Ru -4.847 6.917 17.093", "Ru -1.690 3.632 17.093", "Ru 4.637 6.552 17.112", "Ru 5.256 3.987 17.112", "Ru 2.725 4.733 17.112", "Ru 5.706 5.415 19.201", "Ru 3.176 6.228 19.201", "Ru 3.736 3.631 19.201", "Ru 0.625 6.946 19.206", "Ru -1.931 7.631 19.206", "Ru -1.245 5.075 19.206", "Ru 6.286 2.876 19.211", "Ru 1.248 4.398 19.211", "Ru -3.764 5.810 19.211", "Ru -6.305 6.564 19.224", "Ru 1.865 1.820 19.224", "Ru -0.640 2.510 19.224", "Cu 0.414 1.442 21.442", "Cu -2.171 5.871 21.459", "Cu 0.398 5.747 21.459", "Cu 5.542 1.465 21.459", "Cu -0.872 3.696 21.478", "Cu 3.009 1.428 21.478", "Cu 1.633 7.959 21.478", "Cu 6.797 3.752 21.503", "Cu -4.779 5.815 21.503", "Cu 1.751 3.516 21.503", "Cu -3.459 3.742 21.597", "Cu 4.341 3.645 21.597", "Cu 2.886 5.696 21.597"]}, "run_times": ["r²SCAN relaxation of a bulk crystal, in our DFT code, 2 runs (2 to 4 atoms): 8 to 10 s each on 8 vCPUs (AMD EPYC).", "r²SCAN single point, in our DFT code, 2 runs (139 atoms): 61 to 82 s each on one H200.", "r²SCAN+rVV10 relaxation of a bulk crystal, in our DFT code (4 atoms): 9 s on 8 vCPUs (AMD EPYC).", "r²SCAN+rVV10 single point, in our DFT code, 3 runs (139 atoms): 57 to 84 s each on one H200.", "PBEsol relaxation of a bulk crystal, in our DFT code (4 atoms): 7 s on 8 vCPUs (AMD EPYC).", "PBEsol single point, in our DFT code (139 atoms): 47 s on one H100.", "RPBE relaxation of a bulk crystal, in our DFT code (4 atoms): 9 s on 8 vCPUs (AMD EPYC).", "RPBE single point, in our DFT code, 3 runs (139 atoms): 26 to 46 s each on one H200.", "r²SCAN relaxation, in our DFT code, 2 runs (139 atoms): 15 to 38 s each on one H200.", "PBEsol single point, in our DFT code, 2 runs (139 atoms): 27 to 45 s each on one H200.", "r²SCAN single point, in our DFT code (139 atoms): 93 s on one H100."]}